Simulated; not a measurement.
{"property": "ideal shear strength", "host": "BN", "host_structure": "zinc-blende", "load": "shear on (1 1 1) along [-1 -1 2]", "series": ["Ideal strengths of zinc-blende BN", "The ideal strength of zinc-blende crystals in shear on (1 1 1) along [-1 -1 2]"], "definition": "The crystal's (1 1 1) planes, whose normal is z, are sheared evenly towards [-1 -1 2], which is x, with its atoms and the other five stresses relaxed. The ideal strength is the first peak of the true stress against the engineering strain, along a path that keeps the cell's periodicity and the symmetry that the load leaves. It is an upper bound for a crystal with no defects, and real ones usually fail far below it.", "method": "r²SCAN, PBEsol and RPBE each relaxed the crystal and followed its own path, in VASP 6.6.1 (a patched build), in a cell of 2 atoms with 21,952 k-points and Gaussian smearing of 0.1 eV. All values are from plane waves to 600 eV and the PAW datasets B_GW and N_GW_new. Stresses were corrected for the basis's Pulay stress. An optimiser of ours relaxed whatever the load's symmetry leaves free, until what was left should change the stress by about 1% or 0.02 GPa, though a point, even the peak, can be some 6% high where the crystal is about to give way. The highest point was then nudged, within that symmetry, and relaxed again more tightly. A fall of under 2% or 0.03 GPa isn't counted as a peak. The peak is the highest calculated point, so its strain can be off by half a step, and its stress can be about 2% low. HSE06 is a single point at r²SCAN's peak, on 512 k-points. Its stress is the slope of its energy along that path, with r²SCAN's change to the finer mesh added, so it only estimates its own peak. The runs had no spin. r²SCAN's path was tested near its highest stress, and further back if it was unstable there. The test took the phonons by finite displacements (Phonopy), at the 16 wavevectors of a supercell of 32 atoms with 192 k-points, and long waves in every direction from the elastic constants under that stress. It misses instabilities at other wavevectors, and any that has healed by that strain. Wavevectors are in the conventional cell's reciprocal vectors. Gaps are those on the k-mesh. There is no spin–orbit coupling, zero-point motion or temperature.", "known_errors": "On the cases calculated so far, the main method missed its check against published measurements, most of them taken from abstracts or at second hand: a crystal's lowest limit in shear differed from the stress at an indenter's first pop-in by 38% (1.9 GPa) at the median of 22 crystals, and was the higher in 12, and the order was right in 83% of the pairs whose measurements differ by over 30%. In a sample of cases, a finer k-mesh with less smearing moved most peaks by under 1%, but several metals' by up to 7%. Where a curve pauses, the mesh can also decide whether that pause counts as the first peak, and so change the value severalfold. Single points in a second code, our DFT code, on the same structures gave most peak stresses within 2%, and all over 1 GPa within 6%. Where PBEsol's peak was estimated in the same way as HSE06's, as a test, it missed that functional's own by 1% at the median, but by over 10% in a few cases.", "peak_stress_GPa": {"r2SCAN": 90.2, "PBEsol": 91.8, "RPBE": 83.8, "HSE06": 102.0}, "agreement": "The methods span 18.2 GPa, or 20% of their mean size.", "strain_at_the_peak_percent": {"r2SCAN": 24.5, "PBEsol": 26.2, "RPBE": 24.5}, "how_the_path_ends": {"r2SCAN, PBEsol and RPBE": "The stress passes through a smooth peak."}, "earlier_instability": "In r²SCAN no tested phonon or long wave is clearly unstable at a strain of 23.2%, where the stress is 98% of its highest.", "peak_stress_over_modulus_under_this_load_r2SCAN": 0.25, "unstrained_crystal": {"space_group": "F-43m (216)", "conventional_cell_to_which_the_indices_refer": {"r2SCAN": {"a_ang": 3.61}, "PBEsol": {"a_ang": 3.606}, "RPBE": {"a_ang": 3.643}}, "modulus_under_this_load_from_the_elastic_constants_r2SCAN_GPa": 361, "the_same_from_a_parabola_through_the_path's_first_three_points_r2SCAN_GPa": 361, "structure_r2SCAN": {"cell_ang": [[0.737, -1.276, 2.084], [0.737, 1.276, 2.084], [-1.474, 0.0, 2.084]], "atoms_ang": ["B 0.000 0.000 0.000", "N 0.000 0.000 1.563"]}}, "path_r2SCAN": {"columns": ["strain_percent", "stress_GPa", "energy_meV_per_atom", "volume_change_percent", "strain_along_z_percent", "the_B–N_bond_that_stretches_most_ang", "gap_eV"], "rows": ["0.0 | 0.0 | 0.0 | 0.0 | 0.0 | 1.563 | 4.98", "1.4 | 5.13 | 1.3 | 0.0 | 0.0 | 1.563 | 4.87", "3.5 | 13.1 | 8.3 | 0.0 | 0.0 | 1.565 | 4.69", "7.0 | 27.0 | 33.9 | 0.1 | 0.2 | 1.569 | 4.39", "10.5 | 41.4 | 77.8 | 0.3 | 0.5 | 1.577 | 4.07", "14.0 | 56.0 | 140.2 | 0.5 | 0.9 | 1.59 | 3.73", "17.5 | 70.1 | 221.4 | 0.9 | 1.6 | 1.609 | 3.38", "21.0 | 82.9 | 320.2 | 1.4 | 2.5 | 1.639 | 2.98", "23.2 | 88.7 | 390.7 | 2.1 | 3.6 | 1.679 | 2.67", "24.0 | 89.8 | 416.9 | 2.4 | 4.1 | 1.702 | 2.53", "24.5 | 90.2 | 434.1 | 2.6 | 4.5 | 1.717 | 2.45", "24.9 | 87.2 | 449.5 | 3.3 | 5.5 | 1.76 | 2.32"]}, "tests_of_stability_r2SCAN": {"columns": ["strain_percent", "lowest_phonon", "stiffness_of_the_softest_long_wave_GPa"], "rows": ["23.2 | 13.58 THz at q = (0.5, 0.5, 0) | 125.7"]}, "path_PBEsol_strain_percent_and_stress_GPa": "0.0 0.0; 1.4 4.88; 3.5 12.5; 7.0 25.7; 10.5 39.5; 14.0 53.4; 17.5 67.0; 21.0 79.7; 24.5 89.6; 25.8 91.6; 26.2 91.8; 27.1 89.3", "path_RPBE_strain_percent_and_stress_GPa": "0.0 0.0; 1.4 4.74; 3.5 12.1; 7.0 24.9; 10.5 38.2; 14.0 51.6; 17.5 64.5; 21.0 76.3; 23.8 83.3; 24.5 83.8; 25.4 81.5", "at_the_highest_stress_r2SCAN": {"space_group": "Cm (8)", "stresses_xx_yy_zz_yz_xz_xy_GPa_tension_positive": [0.05, 0.02, 0.03, 0.0, 90.2, 0.0], "bonds_in_the_cell_with_their_lengths_unstrained_and_here_ang": ["1 B–N: 1.56 to 1.72", "2 B–N: 1.56 to 1.59", "1 B–N: 1.56 to 1.47"], "structure": {"cell_ang": [[1.244, -1.26, 2.177], [1.244, 1.26, 2.177], [-0.955, 0.0, 2.177]], "atoms_ang": ["B -0.020 0.000 -0.016", "N 0.403 0.000 1.649"]}}, "gaps_there_on_HSE06's_mesh_eV": {"HSE06": 3.28, "r2SCAN": 2.49}, "run_times": ["r²SCAN relaxation of the crystal, in VASP (2 atoms): 62 s on 16 vCPUs (AMD EPYC).", "r²SCAN relaxations along the path, in VASP, 4 runs (2 atoms): 831 to 1,993 s each on 16 vCPUs (AMD EPYC, Intel Xeon).", "HSE06 single point at the peak, in VASP (2 atoms): 153 s on 32 vCPUs (AMD EPYC).", "r²SCAN single point at the peak, in VASP (2 atoms): 12 s on 16 vCPUs (AMD EPYC).", "r²SCAN phonons and stiffness of the unstrained crystal, in VASP (32 atoms): 944 s on 32 vCPUs (Intel Xeon).", "r²SCAN phonons and stiffness of the strained crystal, in VASP (32 atoms): 2,616 s on 32 vCPUs (AMD EPYC).", "PBEsol relaxation of the crystal, in VASP (2 atoms): 21 s on 16 vCPUs (AMD EPYC).", "PBEsol relaxations along the path, in VASP, 2 runs (2 atoms): 426 to 1,228 s each on 16 vCPUs (AMD EPYC, Intel Xeon).", "RPBE relaxation of the crystal, in VASP (2 atoms): 31 s on 16 vCPUs (AMD EPYC).", "RPBE relaxations along the path, in VASP, 2 runs (2 atoms): 1,197 to 1,342 s each on 16 vCPUs (AMD EPYC)."]}